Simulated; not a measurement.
{"formula": "La4Pd12Si", "space_group": "Im-3m", "property": "plasma frequency and Fermi velocity", "method": {"name": "r²SCAN", "program": "The DFT code and BoltzTraP2 26.3.1", "known_error": "In our tests on 28 metals, its plasma frequencies missed the measured ones by 13% in the median and were mostly too high, most of all in the magnets Fe and FeSn, at 1.7 and 2.6 times the measured."}, "notes": ["BoltzTraP2 interpolated the bands from 84 irreducible k-points. The sums over the Fermi surface are at 300 K, without spin–orbit coupling. The plasma frequency is Drude's, unscreened. All electrons are taken to have one mean free path λ, which isn't calculated. Correlations that make electrons heavier are left out."], "values": {"plasma_frequency_eV": 3.41, "rms_fermi_velocity_1e5_m_per_s": 5.7, "resistivity_times_mean_free_path_1e-16_ohm_m2": 26.4}, "structure": {"cell": {"a": 8.574}, "sites": [["La", "8c", 0.25, 0.25, 0.25], ["Pd", "12d", 0.25, 0, 0.5], ["Pd", "12e", 0.2814, 0, 0], ["Si", "2a", 0, 0, 0]], "relaxed_in": "r²SCAN", "starting_structure": "a guess, made by putting other elements into another crystal's structure, and relaxing or resizing it with learned potentials"}, "ground_state": {"method": "r²SCAN", "program": "dft", "energy_above_hull_meV_per_atom": 0, "magnetic_order": "none"}, "notes_on_the_results": {"notes": ["On their own k-mesh, these sums have 0.25 states per eV and atom at the Fermi level."]}, "run_times": {"this_property": ["r²SCAN single point with band energies (17 atoms, 6×6×6 k-mesh, bands at 20 k-points): 44 s on 4 vCPUs (Intel Xeon).", "r²SCAN single point with band energies, 4 runs (17 atoms, 6×6×6 k-mesh): from 9 s (bands at 84 k-points) to 76 s (bands at 320 k-points) on 16 vCPUs, summing to 2.6 min.", "BoltzTraP2, band interpolation and Boltzmann transport, 3 runs (17 atoms): from 3 s (5 bands, 20 irreducible k-points) to 3 s (5 bands, 84 irreducible k-points) on 4 vCPUs (AMD EPYC), summing to 9 s.", "Together these used 45 vCPU-minutes."]}}